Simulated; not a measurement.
{"reaction": "TaBr5 + Al(C2H5)3 → Ta(C2H5)Br4 + Al(C2H5)2Br", "what": "Exchange of ligands in the gas: Br on Ta changes places with C2H5 on the Al of Al(C2H5)3.", "about": "One reaction of two uncharged molecules in the gas. The first is a precursor for atomic layer or chemical vapour deposition, a fragment of one or the product of its earlier exchanges, and the other a co-reactant, etchant, by-product or radical that it may meet. Such reactions run where doses overlap, and are only analogues of those on a surface. The reaction was listed by rule, so the same pair may react faster in another way, and its molecules may never have been made. Each is taken as a monomer, though some, such as BH3 and many of Al's, dimerise. Formulas show which atoms are joined, and no multiple bonds.", "method": {"program": "PySCF 2.15.1, in Gaussian basis sets with density fitting. Elements beyond Kr have scalar-relativistic core potentials, and lighter ones no relativity.", "search": "The learned potential OrbMol-v2 searched each molecule's shapes, conformers and spins. It sought the path from random guesses with the bonds half made, and by drawing the free molecules together, and followed each saddle down on both sides. Isomers of one complex are taken to interconvert freely.", "structures": "The lowest few forms of each molecule and the lowest path's saddles were relaxed in ωB97X-D3(BJ), in def2-TZVP with def2-SVP on C and H. So were that path's intermediates, and the reactants' complex and the deepest one where the potential binds them by over 34 kJ/mol, in one whole spin. That functional also gave the harmonic vibrations (by finite differences), the dipoles, the Mayer bond orders and the Hirshfeld charges, whose free atoms are spherical, spin-restricted Hartree–Fock ones.", "energies": "Single points on those structures in def2-TZVPD, with no counterpoise correction. ωB97M-V is the main method, and each molecule has the spin that is lowest in it. Open shells are unrestricted, and so is a singlet saddle, pair's complex or molecule with a partly filled d shell, where ωB97X-D3(BJ) finds that lower. Those states were tested for stability only in that functional, from which the others start. The d⁰ molecules of Cr, Ru and Os were tested too, unless a doubt says otherwise, but are taken as open shells only where all four functionals prefer that by 8 kJ/mol or more, since exact exchange favours it. Other singlet molecules are restricted and untested. r²SCAN has no exact exchange, and usually puts barriers too low. Spin–orbit coupling is left out, but for the levels of free O, OH and halogen atoms, which are from separate first-order PBE0 runs in our DFT code.", "CCSD(T)": "On restricted Hartree–Fock orbitals with a frozen core, in def2-TZVPP, plus MP2's change on going to def2-QZVPP. It isn't extrapolated to a complete basis. Transition metals' outer s and p shells, and the d shells of Ga to Br and In to I, are correlated in these valence bases with no counterpoise correction, which overbinds their saddles and complexes (by up to 26 kJ/mol, or 39%, in a few tests in MP2).", "thermal_terms": "Ideal gases at 1 bar, of rigid rotors with unscaled harmonic vibrations, each in one conformer. The entropy of modes under about 100 cm⁻¹ is damped by Grimme's formula. All the methods share these terms.", "rates": "Transition-state theory from the free reactants over each saddle, with Eckart's tunnelling. That is in series with their meeting, as hard spheres 5 Å across, and with the products' parting, by detailed balance with such a meeting (or for a single product, with its falling apart at kT/h). They're forward rates, in the limit of high pressure, with any complex in a steady state. An error of 10 kJ/mol changes one eightfold at 300 °C. The shared entropies' error can be tenfold too, and isn't in the spread."}, "known_errors": ["Against measurements on small molecules, ωB97M-V missed three of our five marks. Its reaction enthalpies are off by 7 kJ/mol on average (8%) in 27 cases with no transition metal, which passed, and by 20 (24%) in 14 with one, which missed. Its 16 rates of abstraction are off threefold on average, which passed. Its 12 other rates are off twentyfold, and their changes between like cases by 106%, which missed. The worst are its only two of transition metals: Ti(NMe2)4 with NH3 is ten million times too slow, for no known reason, and Fe(CO)4 with H2, which changes spin, 20,000 times too fast. Its 20 activation energies are off by 7 kJ/mol (42%), which missed. In that order CCSD(T), which lacks that Ti case, is off by 6%, 16%, elevenfold, eightfold and 21%. Four more cases have no calculated rate. Nearly all the rates are of silanes and germanes, and none is of Mo, W, Ru, Rh or Ir, nor of an exchange between centres, a silylation, an addition to an oxo or a transfer of O.", "In 47 random cases with a rate, most of them small, a separate search from other random starts gave one over ten times higher in 1 (2%), by 300,000 times, and over ten times lower in 2.", "DFT refines only the potential's lowest saddle for a stage, unless that fails. "], "molecules": {"TaBr5": {"spin": "singlet", "reacting_bonds": ["Ta–Br 2.46 Å, order 1.15"], "charges_e": ["Ta +0.48"], "dipole_D": 0.01, "symmetry_number": 6}, "Al(C2H5)3": {"spin": "singlet", "reacting_bonds": ["Al–C 1.96 Å, order 1.03"], "charges_e": ["Al +0.57"], "dipole_D": 0.0, "symmetry_number": 3}, "Ta(C2H5)Br4": {"spin": "singlet", "reacting_bonds": ["Ta–C 2.14 Å, order 1.08"], "charges_e": ["Ta +0.53"], "dipole_D": 1.74, "symmetry_number": 1}, "Al(C2H5)2Br": {"spin": "singlet", "reacting_bonds": ["Al–Br 2.27 Å, order 1.12"], "charges_e": ["Al +0.54"], "dipole_D": 2.27, "symmetry_number": 2}}, "reaction_enthalpy_at_298_K_kJ_mol": {"ωB97M-V": -62.3, "PW6B95-D3(BJ)": -54.0, "PBE0-D3(BJ)": -55.4, "r²SCAN-D4": -53.4, "CCSD(T)": -61.2, "range": "8.9 kJ/mol, 16% of their mean size", "signs": "agree"}, "of_which_zero_point_kJ_mol": 4.0, "reaction_entropy_at_298_K_J_mol_K": 9.9, "ωB97M-V_reaction_free_energy_at_1_bar_kJ_mol": {"100 °C": -66.2, "200 °C": -67.6, "300 °C": -69.0, "400 °C": -70.5}, "paths": [{"whole_spin": "singlet", "tries": 100, "path": "The lowest found. A lower one may exist.", "stages": [{"no_saddle_in_DFT": "On the potential the free reactants can fall together into the products' complex with no barrier. ωB97X-D3(BJ) single points at 25 places on that approach, from +8 to -90 kJ/mol over those molecules in their lowest spins, rise by 4 kJ/mol, so there may be a barrier of up to about that, but a search from their top found no saddle of this reaction."}], "lowest_complexes_found": [{"what": "the products' complex", "enthalpy_over_the_free_reactants_at_298_K_kJ_mol": {"ωB97M-V": -132.6, "PW6B95-D3(BJ)": -132.3, "PBE0-D3(BJ)": -125.5, "r²SCAN-D4": -110.7, "range": "21.9 kJ/mol, 17% of their mean size", "signs": "agree"}, "entropy_at_298_K_J_mol_K": -193.7, "parting": ["Ta–Br 2.71 Å, order 0.60", "Al–C 3.71 Å, order 0.00"], "forming": ["Ta–C 2.16 Å, order 1.13", "Al–Br 2.43 Å, order 0.61"], "other_bonds_between_the_two": ["Br–Al 2.45 Å, order 0.59"], "charge_on_the_first_reactants_atoms_e": 0.09}, {"what": "the reactants' complex", "enthalpy_over_the_free_reactants_at_298_K_kJ_mol": {"ωB97M-V": -41.3, "PW6B95-D3(BJ)": -52.6, "PBE0-D3(BJ)": -46.9, "r²SCAN-D4": -34.8, "range": "17.8 kJ/mol, 41% of their mean size", "signs": "agree"}, "entropy_at_298_K_J_mol_K": -195.4, "parting": ["Ta–Br 2.57 Å, order 0.85", "Al–C 2.00 Å, order 0.85"], "forming": ["Ta–C 2.69 Å, order 0.32", "Al–Br 2.65 Å, order 0.36"], "other_bonds_between_the_two": ["Ta–H 2.29 Å, order 0.13", "Ta–H 2.28 Å, order 0.13"], "charge_on_the_first_reactants_atoms_e": 0.12}]}], "rates": {"no_saddle": "The methods enter only by the reaction's free energy, so their agreement says nothing of the rate's error.", "°C": [100, 200, 300, 400], "log10_rate_constant_cm3_per_molecule_and_s": {"hard spheres": [-9.6, -9.6, -9.6, -9.5]}, "ωB97M-V_log10_chance_per_collision": [0.0, 0.0, 0.0, 0.0], "ωB97M-V_limited_at_300_°C_by": "the reactants' meeting, so this is only a ceiling, and the need to line up can make the real rate far lower"}, "doubts": ["Some of these results are doubtful; see the notes after them."], "notes_on_the_results": {"doubts": ["A stage of the singlet path has no saddle in DFT, and its rate takes that stage to be no bottleneck."]}, "run_times": ["search over shapes, conformers and spins, with the learned potential OrbMol-v2, 4 runs (6 to 22 atoms): 25 to 98 s each on 4 vCPUs (AMD EPYC).", "ωB97X-D3(BJ) relaxations and vibrations, and single points in four functionals, in PySCF, 4 runs (6 to 22 atoms): 636 to 1,837 s each on 8 vCPUs (AMD EPYC).", "search for a reaction's path, with the learned potential OrbMol-v2 (28 atoms): 1,057 s on 16 vCPUs (AMD EPYC).", "ωB97X-D3(BJ) single points along a path, and a saddle search from its top, in PySCF (28 atoms): 22,574 s on 32 vCPUs (AMD EPYC).", "ωB97X-D3(BJ) relaxation of a complex, its vibrations, and single points in four functionals, in PySCF, 2 runs (28 atoms): 6,080 to 8,106 s each on 32 vCPUs (AMD EPYC).", "CCSD(T) in a triple-zeta basis, and MP2 in that and a quadruple-zeta one, in PySCF, 3 runs (6 to 22 atoms): 1,993 to 5,040 s each on 32 vCPUs (AMD EPYC).", "CCSD(T) in a triple-zeta basis, and MP2 in that and a quadruple-zeta one, in PySCF (16 atoms): 1,607 s on 16 vCPUs (AMD EPYC)."]}